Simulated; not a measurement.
{"formula": "RbNaV2O6", "space_group": "C2/c", "property": "band gap", "method": {"name": "HSE06, without phonons or spin–orbit coupling, but for the values that name the coupling", "program": "dft"}, "notes": ["HSE06's band edges were sought on its k-mesh, at points where the ground state's bands lie at or near their edges, and where its own levels pointed to a narrower gap. So a place that symmetry doesn't fix is usually taken from those bands, and is only rough.", "Coordinates of k are in the reciprocal axes of the conventional cell."], "values": {"band_gap_eV": 4.86, "gap_type": "indirect, but nearly direct", "valence_top_at": "near k = (1.04, 0, −0.3)", "conduction_bottom_at": "near k = (0.67, 0, −0.32)", "least_direct_gap_eV": 4.87, "least_direct_gap_at": "near k = (1, 0, −0.33)", "band_gap_with_spin_orbit_eV": 4.86}, "structure": {"cell": {"a": 10.62, "b": 10.361, "c": 5.821, "beta": 103.24}, "sites": [["Rb", "4e", 0, 0.1979, 0.25], ["Na", "4e", 0, 0.5968, 0.25], ["V", "8f", 0.2158, 0.0825, 0.793], ["O", "8f", 0.1251, 0.421, 0.1419], ["O", "8f", 0.1557, 0.0118, 0.0302], ["O", "8f", 0.1605, 0.2297, 0.7376]], "relaxed_in": "r²SCAN", "starting_structure": "a guess, made by putting other elements into another crystal's structure, and relaxing or resizing it with learned potentials"}, "ground_state": {"method": "r²SCAN", "program": "dft", "energy_above_hull_meV_per_atom": 0, "band_gap_eV": 3.62, "magnetic_order": "none"}, "notes_on_the_results": {"notes": ["At their nearest, the two edges' k-points lie 0.23 Å⁻¹ apart.", "Spin–orbit coupling doesn't change the gap in r²SCAN on this structure, and so is taken not to change HSE06's."], "on_the_method": {"known_error": "In our tests on 35 oxides of early transition metals to which it gave over 4 eV, HSE06's gap was always wider than the measured one, mostly an edge of absorption, by 1.0 eV on average."}}, "run_times": {"this_property": ["HSE06 single point with band energies (20 atoms, 24 k-points, bands at 6 k-points): 21 s on 16 vCPUs (AMD EPYC).", "r²SCAN+SOC single point with band energies (20 atoms, 30 k-points, with a search for the band edges over many further k-points): 17 s on 16 vCPUs (AMD EPYC).", "Together these used 10 vCPU-minutes.", "Of these, the runs added for a study of the band edges with spin–orbit coupling (methods run: r²SCAN+SOC) used 4.5 vCPU-minutes.", "A calculation may also rest on runs that weren't added for it."]}}